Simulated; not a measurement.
{"formula": "GdSiO", "space_group": "R-3m", "property": "altermagnetism and spin splitting", "method": {"name": "r²SCAN", "program": "dft", "known_error": "Its classing of a given order agreed with a second analysis for all 137 antiferromagnets in our tests, so it is as sure as the calculated order and structure."}, "notes": ["These values belong to the calculated collinear order, which may well not be the real one, and another order would have others.", "The remaining notes are on the crystal's structure and ground state.", "r²SCAN can choose the wrong magnetic order, or give one to a crystal that really has none."], "structure": {"cell": {"a": 3.823, "c": 25.344}, "sites": [["Gd", "6c", 0, 0, 0.2244], ["Si", "6c", 0, 0, 0.3523], ["O", "6c", 0, 0, 0.1316]], "relaxed_in": "r²SCAN", "starting_structure": "a guess, made by putting other elements into another crystal's structure, and relaxing or resizing it with learned potentials"}, "values": {"is_altermagnet": false, "largest_spin_moment_within_a_sphere_μB": 6.84}, "ground_state": {"method": "r²SCAN", "program": "dft", "energy_above_hull_meV_per_atom": 0, "magnetic_order": "antiferromagnetic"}, "notes_on_the_results": {"notes": ["In the calculated order, spins are opposed in 2/3 of the Gd–Gd pairs at 3.67 Å and in 2/3 at 3.82 Å. The real crystal's pattern can be another.", "It isn't an altermagnet, since a translation takes one spin's atoms to the other's, which makes the two spins' bands the same at every k-point. None of the orders that were searched is one.", "The remaining notes are on the crystal's structure and ground state.", "At its size, the gap in r²SCAN is typically 20 to 40% too narrow, by our tests, and can be under half the real one."]}}